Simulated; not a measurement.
{"formula": "In2GeF6", "space_group": "P-3m1", "property": "effective masses", "method": {"name": "r²SCAN without spin–orbit coupling or phonons, as the bare bands' conductivity masses, averaged over each edge's carriers at 300 K", "program": "The DFT code and BoltzTraP2 26.3.1", "known_error": "We have no test on bands as narrow as its holes', whose masses depend strongly on the functional, and whose real carriers often hop as small polarons, while in our tests the electrons' masses of 12 semiconductors were 8% off HSE06's."}, "notes": ["A carrier's mass is the harmonic mean over directions.", "The distance to the next band is the least at one k-point, among the states within 0.1 eV of the edge.", "Coordinates of k are in the reciprocal axes of the conventional cell.", "The remaining notes are on the crystal's structure and ground state.", "The gap of a halide in r²SCAN is typically 25 to 35% too narrow, by our tests."], "values": {"electron_mass_mₑ": 0.52, "electron_masses_by_direction_mₑ": {"in the ab plane": 0.46, "along c": 0.73}, "electron_density_of_states_mass_mₑ": 0.83, "effective_density_of_conduction_states_at_300_K_per_cm3": 1.9e+19, "conduction_bottom_at": "K", "distance_to_the_next_conduction_band_eV": 1.62, "hole_mass_mₑ": 3.2, "hole_masses_by_direction_mₑ": {"in the ab plane": 2.4, "along c": 9.7}, "hole_density_of_states_mass_mₑ": 18, "effective_density_of_valence_states_at_300_K_per_cm3": 1.9e+21, "valence_top_at": "near k = (0.18, 0.24, 0.03)", "distance_to_the_next_valence_band_eV": 0.0}, "structure": {"cell": {"a": 5.814, "c": 4.88}, "sites": [["In", "2d", "1/3", "2/3", 0.3021], ["Ge", "1a", 0, 0, 0], ["F", "6i", 0.1482, 0.8518, 0.7907]], "relaxed_in": "r²SCAN", "starting_structure": "a guess, made by putting other elements into another crystal's structure, and relaxing or resizing it with learned potentials"}, "ground_state": {"method": "r²SCAN", "program": "dft", "energy_above_hull_meV_per_atom": 163, "magnetic_order": "none"}, "run_times": {"this_property": ["r²SCAN single point with band energies, 2 runs (9 atoms, 80 k-points): 6 s (bands at 1 k-point) and 10 s (bands at 53 k-points) on 4 vCPUs (AMD EPYC).", "r²SCAN single point with band energies, 4 runs (9 atoms, 80 k-points): from 6 s (bands at 251 k-points) to 8 s (bands at 320 k-points) on 16 vCPUs (AMD EPYC), summing to 29 s.", "BoltzTraP2, band interpolation and Boltzmann transport (9 atoms, 3 bands, 532 irreducible k-points): 9 s on 4 vCPUs (AMD EPYC).", "Together these used 9.4 vCPU-minutes."]}}